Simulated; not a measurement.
{"material": "Cmcm TaB(010) on Pnma SrZrO₃(001)", "family": "metals on semiconductors and insulators", "design": {"substrate": "SrZrO3", "film": "TaB", "fit": 1}, "method": "One abrupt interface between two stoichiometric slabs in vacuum, at 0 K, with the film strained to the substrate. Indices are on the axes of each space group's standard setting. Each crystal was relaxed beforehand in r²SCAN+rVV10 in VASP. The learned potential PET-MAD ranked its faces and endings, and with D3 chose the arrangement, and but for magnetic metals and some other magnets set the film's thinning and inner displacements and each slab's far face, which DFT holds as they are. r²SCAN+rVV10 in our DFT code (PAW, 480 eV, dipole correction) relaxed up to 6 Å on each side of the interface, and the same atoms of each slab alone, for up to three pairs of endings. The values are those of the pair with the highest work of separation less the cost of its two cuts, which is the potential's less what the bare slabs gain in DFT. Band edges are those of the unstrained bulk crystals in HSE06, plus any spin–orbit shift from r²SCAN in VASP, lined up by the atoms' potentials in each slab's middle, and followed to the interface along any field there.", "check_against_measurements": {"summary": "The barriers were compared with published measurements on 249 pairs, whatever face was measured and with a pair's two barriers related by its measured gap, and were 0.45 eV off for electrons and 0.53 for holes (root mean square), with the largest misses on wide gaps. Their differences between two substrates under one metal beat predicting none, though for electrons only narrowly without the gaps of over 5 eV, but those between two metals on one substrate didn't: they were 0.44 eV off against 0.38, though 70% of those measured at 0.2 eV or more had the right sign. The works were compared with those of 62 pairs, mostly from liquid drops on ceramics or glass and then raised by 28% (the median by which the solid metals' calculated surface energies exceed their liquids' measured surface tensions), and were 0.76 J/m² too high on average, most of all on nitrides, SiC and diamond, and their differences were worse than predicting none (1.04 against 0.54 J/m²). The dipole is unchecked. Where two metals' barriers were calculated to differ by 0.65 eV or more, the measured difference was typically a third of that, so a ranking of metals is the calculation's, and may not hold in real contacts. The 25 electron barriers that were calculated at 0.6 eV or less, with 1.5 eV or more for holes, were 0.5 eV too low on average. About a fifth of the library was added after this comparison: most of its magnets, ordered alloys and semimetals, every crystal of over 24 atoms, and those with Pr, Nd or a noble gas. Eleven electron barriers with those metals, seven of them Cr's, were then 0.77 eV off, or 0.43 without Cr on BN, which was 2.2 eV too low. Three more were stopped unfinished.", "properties": {"electron barrier": {"bar": "missed, with an error in a change of substrate of 0.63 eV, against a bar of 0.40 and 1.31 for predicting no change", "least_change_taken_as_resolved": "0.65 eV"}, "hole barrier": {"bar": "missed, with an error in a change of substrate of 0.80 eV, against a bar of 0.40 and 1.71 for predicting no change", "least_change_taken_as_resolved": "0.8 eV"}}, "failed": {"a barrier's change between two metals on one substrate": "an error of 0.44 eV, against a bar of 0.40 and 0.38 for predicting no change", "work of separation": "an error in a change of 1.04 J/m², against a bar of 0.45 and 0.54 for predicting no change"}}, "known_limit": "Against measurements of liquid metals on crystals with a gap, this method's works of separation did worse than predicting no change. They are those of ideal, clean faces, and can be many times the measured ones, above all on diamond, SiC and nitrides.", "warnings": ["Nothing tests how far the two crystals would react in time, or whether this interface could be grown. Other faces, endings or oxygen contents can give very different values."], "substrate": {"formula": "SrZrO3", "space_group": "Pnma", "lattice_lengths_A": [5.826, 8.203, 5.782], "face": "(001)", "cells_in_the_ending": 1, "outer_planes_before_relaxing": "O₂, O at 0.8 Å, Sr₂Zr₂ at 1.2 Å, O at 1.6 Å", "on_the_relaxed_bare_face": "each element's outermost atom lies at a depth of 0.0 Å for O, 0.7 Å for Sr and 0.9 Å for Zr", "hse06_gap_eV": 5.3, "r2scan_rvv10_gap_without_spin_orbit_coupling_eV": 4.28, "spin_orbit_coupling_included": true, "bare_ionisation_energy_eV": 7.03, "bare_electron_affinity_eV": 1.72}, "film": {"formula": "TaB", "space_group": "Cmcm", "lattice_lengths_A": [3.273, 8.664, 3.15], "face": "(010)", "cells_in_the_ending": 1, "outer_planes_before_relaxing": "Ta, B at 0.7 Å, B at 1.8 Å, Ta at 2.5 Å", "on_the_relaxed_bare_face": "each element's outermost atom lies at a depth of 0.0 Å for Ta and 0.7 Å for B", "note": "The lattice lengths are the unstrained crystal's, and the bare levels the strained film's.", "bare_work_function_eV": 4.24}, "fit": "9 cells of TaB(010) on 2 of SrZrO₃(001), with [103] along [110], in 95.6 Å² and 248 atoms; the film is strained by +2.5% and +0.5% in the plane and −0.5% along its normal", "values": {"electron_barrier_eV": 1.28, "hole_barrier_eV": 4.02, "work_of_separation_J_per_m2": 2.91, "shortest_distance_across_A": 1.92, "interface_dipole_eV": 1.23}, "standard_errors": {"work_of_separation_J_per_m2": 0.04, "electron_barrier_eV": 0.02, "hole_barrier_eV": 0.02, "interface_dipole_eV": 0.17, "shortest_distance_across_A": 0.01}, "definitions": {"electron_barrier_eV": "The substrate's conduction edge less the Fermi level.", "hole_barrier_eV": "The Fermi level less the substrate's valence edge.", "work_of_separation_J_per_m2": "The energy to part the interface into two relaxed slabs, with the film still strained.", "shortest_distance_across_A": "The shortest distance between an atom of the substrate and one of the film.", "interface_dipole_eV": "How far joining raises the film's levels against the substrate's, from where a common vacuum level puts them.", "standard_errors": "Rough allowances for tied endings, a field in a slab, charge in r²SCAN's bands or a semimetal's gap on the k-mesh. They aren't statistical, and leave out the method's own error."}, "search": ["the learned potential PET-MAD, with D3's dispersion, relaxed 48 placings of 4 pairs of endings, and has a work of separation of 2.68 J/m² for this one", "SrZrO₃ ends, before relaxing and in one cell of its face, in O₂, O at 0.8 Å, Sr₂Zr₂ at 1.2 Å, O at 1.6 Å", "TaB ends, before relaxing and in one cell of its face, in Ta, B at 0.7 Å, B at 1.8 Å, Ta at 2.5 Å"], "other_endings": ["in the same DFT with SrZrO₃ ending in O, O at 0.4 Å, O at 1.2 Å, Sr₂Zr₂ at 1.7 Å (the cut goes through a plane of O₂, and leaves it partly filled, with O), which ranks 0.07 J/m² behind: electron barrier 1.33 eV, hole barrier 3.97 eV, dipole +0.89 eV and work of separation 2.99 J/m², with a bare ionisation energy of 7.32 eV for SrZrO₃ and Ta–O nearest across (its joined cell's furthest atom, of O, moved 1.78 Å; less sure, for a rearranged joined cell)", "in the same DFT with TaB ending in B, Ta at 0.7 Å, Ta at 2.5 Å, which ranks 0.92 J/m² behind: electron barrier 1.54 eV, hole barrier 3.77 eV, dipole +1.71 eV and work of separation 1.84 J/m², with a bare work function of 4.97 eV for TaB and B–O nearest across (its joined cell's furthest atom, of O, moved 0.95 Å)", "another pair of endings ties with the first, in this ranking or in the potential's alone, so its values could have come first"], "bonding": "shortest distance across 1.92 Å (Ta–O, the film's atom first); contacts within 1.17 times their covalent radii and 0.7 Å of both atoms' shortest: Ta–O 8.4 per nm² at 1.92–2.29 Å, B–Zr 1.0 per nm² at 2.81 Å, Ta–Zr 1.0 per nm² at 3.25 Å, Ta–Sr 1.0 per nm² at 3.41 Å", "structure": {"cell_A": [[5.826, 8.203, 0.0], [-5.826, 8.203, 0.0], [0.0, 0.0, 46.08]], "symbols": "O O O Sr Zr Zr Sr O O O O O O Sr Zr Zr Sr O O O O O O Sr Zr Zr Sr O O O O O O Sr Zr Zr Sr O O O O O O Sr Zr Zr Sr O O O O O O Sr Zr Zr Sr O O O O O O Sr Zr Zr Sr O O O O O O Sr Zr Zr Sr O O O O O O Sr Zr Zr Sr O O O O O O Sr Zr Zr Sr O O O O O O Sr Zr Zr Sr O O O O O O Sr Zr Zr Sr O O O O O O Sr Zr Zr Sr O O O O O O Sr Zr Zr Sr O O O Ta B B Ta Ta B B Ta Ta B B Ta Ta B B Ta Ta B B Ta Ta B B Ta Ta B B Ta Ta B B Ta Ta B B Ta Ta B B Ta Ta B B Ta Ta B B Ta Ta B B Ta Ta B B Ta Ta B B Ta Ta B B Ta Ta B B Ta Ta B B Ta Ta B B Ta Ta B B Ta Ta B B Ta Ta B B Ta Ta B B Ta Ta B B Ta Ta B B Ta Ta B B Ta Ta B B Ta", "substrate_atoms": 140, "positions_from_the_learned_potential_A": [[1.92, 4.05, 7.05], [-3.91, 8.26, 7.05], [-0.22, 6.15, 7.56], [-2.74, 10.26, 7.93], [-5.58, 8.16, 8.0], [0.24, 4.15, 8.0], [3.06, 6.16, 7.77], [-0.18, 10.26, 8.0], [-1.7, 12.5, 9.15], [4.13, 8.01, 9.15], [1.12, 4.35, 9.75], [1.12, 7.95, 9.75], [-3.09, 10.25, 10.42], [-0.2, 14.36, 10.85], [-2.88, 8.21, 10.82], [-2.88, 12.3, 10.82], [0.18, 2.05, 10.88], [3.03, 6.15, 11.23], [-1.24, 11.99, 12.07], [-1.24, 8.52, 12.07], [1.67, 3.79, 12.51], [-4.15, 8.52, 12.51], [0.11, 6.15, 13.32], [-2.74, 10.25, 13.7], [0.0, 0.0, 13.74], [0.0, 4.1, 13.74], [2.74, 6.15, 13.77], [-0.11, 10.25, 14.16], [-1.67, 12.62, 14.96], [4.15, 7.89, 14.96], [1.24, 4.41, 15.4], [1.24, 7.89, 15.4], [-3.02, 10.25, 16.21], [-0.18, 14.36, 16.59], [-2.91, 8.2, 16.63], [2.91, 4.1, 16.63], [0.18, 2.05, 16.66], [3.02, 6.15, 17.05], [-1.24, 11.99, 17.86], [-1.24, 8.52, 17.86], [1.67, 3.79, 18.29], [-4.15, 8.52, 18.29], [0.11, 6.15, 19.1], [-2.74, 10.25, 19.48], [0.0, 0.0, 19.52], [0.0, 4.1, 19.52], [2.74, 6.15, 19.55], [-0.11, 10.25, 19.94], [-1.67, 12.62, 20.75], [4.15, 7.89, 20.75], [1.27, 4.43, 21.15], [1.28, 7.9, 21.16], [-3.06, 10.27, 22.06], [-0.09, 14.35, 22.48], [-2.88, 8.21, 22.41], [-2.87, 12.34, 22.42], [0.18, 1.99, 22.42], [3.07, 6.16, 22.77], [-1.2, 12.05, 23.64], [-1.23, 8.56, 23.56], [1.55, 3.97, 23.99], [-4.21, 8.42, 24.05], [-0.46, 6.09, 24.63], [-2.72, 10.31, 25.11], [-5.59, 8.39, 25.56], [-0.05, 4.2, 25.22], [3.23, 6.51, 25.23], [-0.23, 10.09, 25.83], [-2.02, 12.49, 26.07], [4.16, 8.7, 26.12], [1.92, 12.25, 7.05], [1.92, 8.26, 7.05], [-0.22, 14.36, 7.56], [3.08, 10.26, 7.93], [0.24, 8.16, 8.0], [0.24, 12.35, 8.0], [-2.77, 6.16, 7.77], [-0.18, 2.05, 8.0], [-1.7, 4.29, 9.15], [-1.7, 8.01, 9.15], [1.12, 12.56, 9.75], [-4.7, 7.95, 9.75], [2.74, 10.25, 10.42], [-0.2, 6.15, 10.85], [2.95, 8.21, 10.82], [-2.88, 4.09, 10.82], [0.18, 10.26, 10.88], [-2.79, 6.15, 11.23], [-1.24, 3.79, 12.07], [4.59, 8.52, 12.07], [1.67, 11.99, 12.51], [1.67, 8.52, 12.51], [0.11, 14.36, 13.32], [3.09, 10.25, 13.7], [0.0, 8.2, 13.74], [0.0, 12.3, 13.74], [-3.09, 6.15, 13.77], [-0.11, 2.05, 14.16], [-1.67, 4.41, 14.96], [-1.67, 7.89, 14.96], [1.24, 12.62, 15.4], [-4.59, 7.89, 15.4], [2.81, 10.25, 16.21], [-0.18, 6.15, 16.59], [2.91, 8.2, 16.63], [-2.91, 4.1, 16.63], [0.18, 10.25, 16.66], [-2.81, 6.15, 17.05], [-1.24, 3.79, 17.86], [4.59, 8.52, 17.86], [1.67, 11.99, 18.29], [1.67, 8.52, 18.29], [0.11, 14.36, 19.1], [3.09, 10.25, 19.48], [0.0, 8.2, 19.52], [0.0, 12.3, 19.52], [-3.09, 6.15, 19.55], [-0.11, 2.05, 19.94], [-1.67, 4.41, 20.75], [-1.67, 7.89, 20.75], [1.25, 12.59, 21.18], [-4.59, 7.89, 21.18], [2.74, 10.24, 22.13], [-0.13, 6.2, 22.26], [2.95, 8.18, 22.41], [2.89, 12.32, 22.39], [0.14, 10.29, 22.45], [-2.83, 6.13, 22.75], [-1.35, 3.58, 23.73], [4.67, 8.32, 23.65], [1.51, 12.19, 24.1], [1.57, 8.3, 24.12], [0.11, 14.44, 25.69], [2.82, 10.3, 25.05], [-0.12, 7.95, 25.36], [-0.02, 12.22, 25.63], [-3.07, 5.98, 25.22], [0.66, 2.26, 25.94], [-1.95, 4.2, 26.42], [-2.14, 8.04, 26.09], [-0.91, 13.49, 39.03], [-1.24, 11.21, 38.32], [0.06, 12.12, 37.32], [-0.26, 9.84, 36.57], [0.06, 12.13, 34.77], [-0.26, 9.85, 34.05], [-0.91, 13.49, 33.01], [-1.23, 11.22, 32.28], [-0.9, 13.48, 30.44], [-1.23, 11.21, 29.68], [0.07, 12.14, 28.62], [-0.11, 9.85, 27.93], [1.03, 10.76, 39.03], [0.71, 8.48, 38.32], [2.0, 9.39, 37.32], [1.68, 7.11, 36.57], [2.0, 9.39, 34.77], [1.68, 7.11, 34.05], [1.03, 10.76, 33.01], [0.7, 8.49, 32.29], [1.02, 10.78, 30.46], [0.7, 8.49, 29.77], [2.02, 9.41, 28.76], [1.56, 7.08, 28.06], [2.97, 8.02, 39.03], [2.65, 5.74, 38.32], [3.94, 6.66, 37.32], [-2.21, 12.58, 36.57], [3.94, 6.66, 34.77], [-2.21, 12.58, 34.05], [2.97, 8.02, 33.01], [2.65, 5.74, 32.3], [2.96, 8.01, 30.49], [2.63, 5.74, 29.78], [3.92, 6.63, 28.72], [-2.26, 12.59, 28.0], [2.32, 3.47, 39.03], [-3.82, 9.39, 38.32], [-2.53, 10.3, 37.32], [-2.85, 8.02, 36.57], [-2.53, 10.3, 34.77], [-2.85, 8.02, 34.05], [2.32, 3.47, 33.01], [-3.82, 9.39, 32.29], [2.34, 3.44, 30.48], [-3.83, 9.39, 29.7], [-2.53, 10.29, 28.67], [-2.82, 8.02, 27.93], [-1.56, 8.93, 39.03], [-1.88, 6.65, 38.32], [-0.59, 7.57, 37.32], [-0.91, 5.29, 36.57], [-0.59, 7.57, 34.77], [-0.91, 5.29, 34.05], [-1.56, 8.94, 33.01], [-1.89, 6.67, 32.29], [-1.56, 8.95, 30.45], [-1.89, 6.67, 29.73], [-0.6, 7.56, 28.77], [-0.89, 5.18, 28.01], [0.38, 6.2, 39.03], [0.06, 3.92, 38.32], [1.35, 4.83, 37.32], [1.03, 2.55, 36.57], [1.35, 4.83, 34.77], [1.03, 2.56, 34.05], [0.38, 6.2, 33.01], [0.06, 3.92, 32.3], [0.37, 6.2, 30.5], [0.07, 3.9, 29.8], [1.35, 4.81, 28.8], [0.96, 2.56, 27.98], [-4.15, 7.11, 39.03], [1.35, 13.03, 38.32], [-3.18, 5.74, 37.32], [2.32, 11.67, 36.57], [-3.18, 5.75, 34.77], [2.32, 11.67, 34.05], [-4.15, 7.11, 33.01], [1.35, 13.04, 32.28], [-4.15, 7.12, 30.46], [1.35, 13.06, 29.69], [-3.17, 5.79, 28.74], [2.43, 11.78, 27.97], [-2.21, 4.38, 39.03], [3.3, 10.3, 38.32], [-1.24, 3.01, 37.32], [4.27, 8.93, 36.57], [-1.24, 3.01, 34.77], [4.27, 8.94, 34.05], [-2.21, 4.38, 33.01], [3.29, 10.3, 32.3], [-2.21, 4.39, 30.49], [3.28, 10.31, 29.8], [-1.21, 2.96, 28.86], [4.2, 8.9, 28.07], [-0.27, 1.64, 39.03], [5.24, 7.57, 38.32], [-5.12, 8.48, 37.32], [0.38, 14.4, 36.57], [-5.12, 8.48, 34.77], [0.38, 14.41, 34.05], [-0.27, 1.64, 33.01], [5.24, 7.56, 32.29], [-0.25, 1.61, 30.5], [5.24, 7.54, 29.73], [-5.14, 8.48, 28.67], [0.43, 14.42, 27.92]], "relaxed_positions_A": [[1.92, 4.05, 7.05], [-3.91, 8.26, 7.05], [-0.22, 6.15, 7.56], [-2.74, 10.26, 7.93], [-5.58, 8.16, 8.0], [0.24, 4.15, 8.0], [3.06, 6.16, 7.77], [-0.18, 10.26, 8.0], [-1.7, 12.5, 9.15], [4.13, 8.01, 9.15], [1.12, 4.35, 9.75], [1.12, 7.95, 9.75], [-3.09, 10.25, 10.42], [-0.2, 14.36, 10.85], [-2.88, 8.21, 10.82], [-2.88, 12.3, 10.82], [0.18, 2.05, 10.88], [3.03, 6.15, 11.23], [-1.24, 11.99, 12.07], [-1.24, 8.52, 12.07], [1.67, 3.79, 12.51], [-4.15, 8.52, 12.51], [0.11, 6.15, 13.32], [-2.74, 10.25, 13.7], [0.0, 0.0, 13.74], [0.0, 4.1, 13.74], [2.74, 6.15, 13.77], [-0.11, 10.25, 14.16], [-1.67, 12.62, 14.96], [4.15, 7.89, 14.96], [1.24, 4.41, 15.4], [1.24, 7.89, 15.4], [-3.02, 10.25, 16.21], [-0.18, 14.36, 16.59], [-2.91, 8.2, 16.63], [2.91, 4.1, 16.63], [0.18, 2.05, 16.66], [3.02, 6.15, 17.05], [-1.24, 11.99, 17.86], [-1.24, 8.52, 17.86], [1.67, 3.79, 18.29], [-4.15, 8.52, 18.29], [0.11, 6.15, 19.1], [-2.74, 10.25, 19.48], [0.0, 0.0, 19.52], [0.0, 4.1, 19.52], [2.74, 6.15, 19.55], [-0.11, 10.25, 19.94], [-1.67, 12.62, 20.75], [4.15, 7.89, 20.75], [1.26, 4.43, 21.12], [1.28, 7.89, 21.14], [-3.06, 10.26, 22.06], [-0.09, 14.33, 22.53], [-2.88, 8.2, 22.41], [-2.88, 12.34, 22.42], [0.18, 1.96, 22.43], [3.03, 6.17, 22.75], [-1.24, 12.09, 23.63], [-1.24, 8.58, 23.58], [1.52, 3.95, 23.97], [-4.19, 8.38, 24.08], [-0.5, 6.09, 24.63], [-2.68, 10.3, 25.04], [-5.61, 8.36, 25.6], [-0.07, 4.19, 25.2], [3.26, 6.46, 25.19], [-0.23, 10.1, 25.81], [-2.06, 12.45, 26.12], [4.11, 8.68, 26.18], [1.92, 12.25, 7.05], [1.92, 8.26, 7.05], [-0.22, 14.36, 7.56], [3.08, 10.26, 7.93], [0.24, 8.16, 8.0], [0.24, 12.35, 8.0], [-2.77, 6.16, 7.77], [-0.18, 2.05, 8.0], [-1.7, 4.29, 9.15], [-1.7, 8.01, 9.15], [1.12, 12.56, 9.75], [-4.7, 7.95, 9.75], [2.74, 10.25, 10.42], [-0.2, 6.15, 10.85], [2.95, 8.21, 10.82], [-2.88, 4.09, 10.82], [0.18, 10.26, 10.88], [-2.79, 6.15, 11.23], [-1.24, 3.79, 12.07], [4.59, 8.52, 12.07], [1.67, 11.99, 12.51], [1.67, 8.52, 12.51], [0.11, 14.36, 13.32], [3.09, 10.25, 13.7], [0.0, 8.2, 13.74], [0.0, 12.3, 13.74], [-3.09, 6.15, 13.77], [-0.11, 2.05, 14.16], [-1.67, 4.41, 14.96], [-1.67, 7.89, 14.96], [1.24, 12.62, 15.4], [-4.59, 7.89, 15.4], [2.81, 10.25, 16.21], [-0.18, 6.15, 16.59], [2.91, 8.2, 16.63], [-2.91, 4.1, 16.63], [0.18, 10.25, 16.66], [-2.81, 6.15, 17.05], [-1.24, 3.79, 17.86], [4.59, 8.52, 17.86], [1.67, 11.99, 18.29], [1.67, 8.52, 18.29], [0.11, 14.36, 19.1], [3.09, 10.25, 19.48], [0.0, 8.2, 19.52], [0.0, 12.3, 19.52], [-3.09, 6.15, 19.55], [-0.11, 2.05, 19.94], [-1.67, 4.41, 20.75], [-1.67, 7.89, 20.75], [1.25, 12.6, 21.18], [-4.59, 7.89, 21.18], [2.73, 10.24, 22.1], [-0.13, 6.19, 22.25], [2.95, 8.18, 22.4], [2.89, 12.31, 22.4], [0.12, 10.32, 22.48], [-2.81, 6.13, 22.74], [-1.36, 3.52, 23.74], [4.65, 8.32, 23.66], [1.53, 12.21, 24.11], [1.58, 8.32, 24.11], [0.02, 14.45, 25.65], [2.81, 10.29, 25.07], [-0.07, 7.96, 25.33], [0.02, 12.24, 25.76], [-3.09, 6.03, 25.19], [0.72, 2.27, 25.97], [-1.94, 4.24, 26.43], [-2.08, 8.06, 26.18], [-0.89, 13.51, 39.06], [-1.22, 11.23, 38.35], [0.08, 12.14, 37.35], [-0.24, 9.86, 36.61], [0.08, 12.14, 34.8], [-0.24, 9.87, 34.09], [-0.89, 13.51, 33.04], [-1.21, 11.23, 32.3], [-0.89, 13.5, 30.47], [-1.2, 11.21, 29.71], [0.08, 12.15, 28.57], [-0.07, 9.85, 27.89], [1.05, 10.77, 39.06], [0.73, 8.49, 38.35], [2.02, 9.41, 37.35], [1.7, 7.13, 36.61], [2.02, 9.41, 34.8], [1.7, 7.13, 34.09], [1.05, 10.78, 33.04], [0.72, 8.5, 32.32], [1.05, 10.8, 30.47], [0.72, 8.51, 29.8], [2.03, 9.44, 28.77], [1.51, 7.1, 28.04], [2.99, 8.04, 39.06], [2.67, 5.76, 38.35], [3.96, 6.67, 37.35], [-2.19, 12.6, 36.61], [3.96, 6.68, 34.8], [-2.19, 12.6, 34.09], [2.99, 8.04, 33.04], [2.67, 5.76, 32.32], [2.97, 8.04, 30.5], [2.65, 5.76, 29.79], [3.93, 6.65, 28.72], [-2.2, 12.59, 28.03], [2.34, 3.48, 39.06], [-3.8, 9.41, 38.35], [-2.51, 10.32, 37.35], [-2.83, 8.04, 36.61], [-2.51, 10.32, 34.8], [-2.83, 8.04, 34.09], [2.34, 3.48, 33.04], [-3.8, 9.4, 32.32], [2.35, 3.47, 30.52], [-3.83, 9.43, 29.72], [-2.52, 10.31, 28.7], [-2.84, 8.02, 27.95], [-1.54, 8.95, 39.06], [-1.86, 6.67, 38.35], [-0.57, 7.58, 37.35], [-0.89, 5.3, 36.61], [-0.57, 7.59, 34.8], [-0.89, 5.31, 34.09], [-1.54, 8.95, 33.04], [-1.87, 6.68, 32.33], [-1.55, 8.95, 30.46], [-1.86, 6.68, 29.75], [-0.57, 7.57, 28.82], [-0.81, 5.19, 28.0], [0.4, 6.22, 39.06], [0.08, 3.94, 38.35], [1.37, 4.85, 37.35], [1.05, 2.57, 36.61], [1.37, 4.85, 34.8], [1.05, 2.57, 34.09], [0.4, 6.22, 33.04], [0.08, 3.94, 32.34], [0.39, 6.23, 30.54], [0.09, 3.92, 29.84], [1.37, 4.82, 28.84], [0.93, 2.59, 27.95], [-4.13, 7.13, 39.06], [1.37, 13.05, 38.35], [-3.16, 5.76, 37.35], [2.35, 11.68, 36.61], [-3.16, 5.76, 34.8], [2.35, 11.69, 34.09], [-4.13, 7.13, 33.04], [1.38, 13.06, 32.3], [-4.12, 7.14, 30.48], [1.36, 13.08, 29.69], [-3.15, 5.81, 28.76], [2.44, 11.83, 27.96], [-2.19, 4.39, 39.06], [3.32, 10.32, 38.35], [-1.22, 3.03, 37.35], [4.29, 8.95, 36.61], [-1.21, 3.03, 34.8], [4.29, 8.95, 34.09], [-2.19, 4.4, 33.04], [3.31, 10.33, 32.32], [-2.19, 4.42, 30.51], [3.31, 10.34, 29.81], [-1.19, 2.98, 28.86], [4.29, 8.95, 28.1], [-0.25, 1.66, 39.06], [5.26, 7.58, 38.35], [-5.1, 8.5, 37.35], [0.4, 14.42, 36.61], [-5.1, 8.5, 34.8], [0.4, 14.42, 34.09], [-0.24, 1.66, 33.04], [5.26, 7.58, 32.31], [-0.24, 1.64, 30.55], [5.26, 7.57, 29.76], [-5.11, 8.52, 28.7], [0.45, 14.46, 27.9]], "largest_force_eV_per_A": 0.078}, "run_times": ["structure search with the learned potential PET-MAD and D3 (248 atoms): 890 s on 16 vCPUs (AMD EPYC).", "r²SCAN+rVV10 potentials and edges of a bulk crystal in our DFT code (20 atoms): 7 s on 16 vCPUs (AMD EPYC).", "HSE06 band edges of a bulk crystal in our DFT code (20 atoms): 8 s on 60 vCPUs (AMD EPYC).", "r²SCAN+rVV10 relaxation of a slab in our DFT code, 6 runs (108 to 248 atoms): 81 to 1,510 s each on 16 vCPUs (AMD EPYC).", "r²SCAN+rVV10 single point of a slab in our DFT code, 3 runs (248 atoms): 320 to 563 s each on 60 vCPUs (AMD EPYC, Intel Xeon).", "r²SCAN+rVV10 single point of a slab in our DFT code, 4 runs (108 to 140 atoms): 43 to 266 s each on 16 vCPUs (AMD EPYC, Intel Xeon).", "r²SCAN+rVV10 relaxation of a slab in our DFT code (108 atoms): 135 s on 16 vCPUs (AMD EPYC)."]}